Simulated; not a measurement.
{"material": "P4₂/nmc HgI₂(001) on Fm-3m PbSe(100)", "family": "junctions of semiconductors and insulators", "design": {"substrate": "PbSe", "film": "HgI2", "fit": 1}, "method": "One abrupt interface between two stoichiometric slabs in vacuum, at 0 K, with the film strained to the substrate. Indices are on the axes of each space group's standard setting. Each crystal was relaxed beforehand in r²SCAN+rVV10 in VASP. The learned potential PET-MAD ranked its faces and endings, and with D3 chose the arrangement, and but for magnetic metals and some other magnets set the film's thinning and inner displacements and each slab's far face, which DFT holds as they are. r²SCAN+rVV10 in our DFT code (PAW, 480 eV, dipole correction) relaxed up to 6 Å on each side of the interface, and the same atoms of each slab alone, for up to three pairs of endings. The values are those of the pair with the highest work of separation less the cost of its two cuts, which is the potential's less what the bare slabs gain in DFT. Band edges are those of the unstrained bulk crystals in HSE06, plus any spin–orbit shift, lined up by the atoms' potentials in each slab's middle, and followed to the interface along any field there. The spin–orbit shifts of PbSe are HSE06's own, on that build. They're how far the whole zone's edges move, against the mean potential, when the coupling is turned on. The spin–orbit shifts of HgI₂ are from r²SCAN in VASP.", "check_against_measurements": {"summary": "The valence offsets were compared with published measurements on 103 pairs, whatever face was measured, and the conduction offsets on 40, many of them derived from measured gaps. They were 0.91 and 0.93 eV off (root mean square). Half of the valence offsets were within 0.38 eV, but 19 missed by over 1 eV, and the worst by 3.9 eV. Sorted afterwards, those with a face that is said to be made neutral by a partly filled plane, or with a warning of a field, did no better than predicting no change, and those with a gap of over 6 eV were about 1.2 eV off. The work and the dipole are unchecked. About a fifth of the library was added after this comparison: most of its magnets, ordered alloys and semimetals, every crystal of over 24 atoms, and those with Pr, Nd or a noble gas.", "properties": {"valence offset": {"bar": "missed, with a mean error in a change of 0.92 eV, against a bar of 0.35 and 1.76 for predicting no change", "least_change_taken_as_resolved": "0.95 eV"}, "conduction offset": {"bar": "missed, with a mean error in a change of 0.70 eV, against a bar of 0.35 and 1.42 for predicting no change", "least_change_taken_as_resolved": "0.95 eV"}}}, "known_limit": "Our DFT code often warns that a k-mesh, which is shifted off Γ, lacks the crystal's symmetry. For 107 bulk crystals with that warning, the HSE06 gaps were within 0.1 eV of VASP's. Its effect on the slabs is untested.", "warnings": ["Nothing tests how far the two crystals would react in time, or whether this interface could be grown. Other faces, endings or oxygen contents can give very different values."], "caution": "Some of these results are doubtful; see the notes after them.", "substrate": {"formula": "PbSe", "space_group": "Fm-3m", "lattice_lengths_A": [6.145, 6.145, 6.145], "face": "(100)", "cells_in_the_ending": 1, "outer_planes_before_relaxing": "PbSe, PbSe at 3.1 Å", "on_the_relaxed_bare_face": "each element's outermost atom lies at a depth of 0.0 Å for Se and 0.0 Å for Pb", "hse06_gap_eV": 0.15, "r2scan_rvv10_gap_without_spin_orbit_coupling_eV": 0.57, "spin_orbit_coupling_included": true, "bare_ionisation_energy_eV": 4.46, "bare_electron_affinity_eV": 4.3}, "film": {"formula": "HgI2", "space_group": "P4_2/nmc", "lattice_lengths_A": [4.403, 4.403, 12.571], "face": "(001)", "cells_in_the_ending": 1, "outer_planes_before_relaxing": "I, Hg at 1.8 Å", "on_the_relaxed_bare_face": "each element's outermost atom lies at a depth of 0.0 Å for I and 1.8 Å for Hg", "note": "The lattice lengths are the unstrained crystal's, and the bare levels the strained film's.", "hse06_gap_eV": 1.77, "r2scan_rvv10_gap_without_spin_orbit_coupling_eV": 1.47, "spin_orbit_coupling_included": true, "bare_ionisation_energy_eV": 6.22, "bare_electron_affinity_eV": 4.45}, "fit": "1 cell of HgI₂(001) on 1 of PbSe(100), with [010] along [011], in 18.9 Å² and 28 atoms; the film is strained by −1.3% and −1.3% in the plane and +1.8% along its normal", "values": {"valence_offset_eV": -1.65, "conduction_offset_eV": -0.04, "work_of_separation_J_per_m2": 0.31, "shortest_distance_across_A": 3.87, "interface_dipole_eV": 0.11, "alignment": "between types I and II, as the two conduction edges are nearly level"}, "standard_errors": {"valence_offset_eV": 0.2, "conduction_offset_eV": 0.2, "interface_dipole_eV": 0.2}, "definitions": {"valence_offset_eV": "The film's valence edge less the substrate's.", "conduction_offset_eV": "The film's conduction edge less the substrate's.", "work_of_separation_J_per_m2": "The energy to part the interface into two relaxed slabs, with the film still strained.", "shortest_distance_across_A": "The shortest distance between an atom of the substrate and one of the film.", "interface_dipole_eV": "How far joining raises the film's levels against the substrate's, from where a common vacuum level puts them.", "standard_errors": "Rough allowances for tied endings, a field in a slab, charge in r²SCAN's bands or a semimetal's gap on the k-mesh. They aren't statistical, and leave out the method's own error."}, "search": ["the learned potential PET-MAD, with D3's dispersion, relaxed 32 placings, and has a work of separation of 0.36 J/m² for this one", "PbSe ends, before relaxing and in one cell of its face, in PbSe, PbSe at 3.1 Å", "HgI₂ ends, before relaxing and in one cell of its face, in I, Hg at 1.8 Å"], "other_endings": [], "bonding": "shortest distance across 3.87 Å (I–Se, the film's atom first); contacts within 1.17 times their covalent radii and 0.7 Å of both atoms' shortest: none", "structure": {"cell_A": [[4.345, 0.0, 0.0], [0.0, 4.345, 0.0], [0.0, 0.0, 60.48]], "symbols": "Pb Se Pb Se Pb Se Pb Se Pb Se Pb Se Pb Se Pb Se I Hg I I Hg I I Hg I I Hg I", "substrate_atoms": 16, "positions_from_the_learned_potential_A": [[2.17, 2.17, 6.62], [4.34, 4.34, 6.6], [4.34, 4.34, 9.5], [2.17, 2.17, 9.51], [2.17, 2.17, 12.71], [0.0, 0.0, 12.71], [0.0, 0.0, 15.78], [2.17, 2.17, 15.78], [2.17, 2.17, 18.85], [0.0, 0.0, 18.85], [0.0, 0.0, 21.93], [2.17, 2.17, 21.93], [2.17, 2.16, 25.13], [0.0, 4.33, 25.11], [4.32, 4.31, 28.05], [2.18, 2.16, 28.0], [4.33, 2.16, 53.88], [0.03, 4.33, 52.08], [2.19, 0.0, 50.28], [0.02, 2.17, 47.56], [2.18, 2.18, 45.76], [2.19, 0.01, 43.96], [4.34, 2.18, 41.17], [0.03, 0.0, 39.37], [2.19, 0.0, 37.57], [0.02, 2.24, 34.87], [2.2, 2.09, 33.11], [2.15, 4.31, 31.27]], "relaxed_positions_A": [[2.17, 2.17, 6.62], [4.34, 4.34, 6.6], [4.34, 4.34, 9.5], [2.17, 2.17, 9.51], [2.17, 2.17, 12.71], [0.0, 0.0, 12.71], [0.0, 0.0, 15.78], [2.17, 2.17, 15.78], [2.17, 2.17, 18.85], [0.0, 0.0, 18.85], [0.0, 0.0, 21.93], [2.17, 2.17, 21.93], [2.17, 2.17, 25.09], [-0.0, 4.34, 25.1], [4.34, 4.34, 28.0], [2.17, 2.17, 28.0], [4.33, 2.18, 53.91], [0.03, 4.34, 52.11], [2.19, 0.02, 50.31], [0.02, 2.19, 47.6], [2.18, 2.2, 45.79], [2.19, 0.02, 44.0], [4.34, 2.19, 41.2], [0.03, 0.02, 39.4], [2.19, 0.02, 37.6], [0.02, 2.22, 34.83], [2.2, 2.09, 33.04], [2.17, 4.29, 31.23]], "largest_force_eV_per_A": 0.011}, "notes_on_the_results": {"warnings": ["Spin–orbit coupling may close or invert PbSe's gap, so its edges may be out by a few tenths of an eV.", "In r²SCAN's narrower gaps the two crystals' bands overlap, so charge that passes between them may make the offsets too small.", "The comparison with measurements had no search of the whole zone, and took every spin–orbit shift from r²SCAN, so it doesn't test how the edges of PbSe are found here."]}, "run_times": ["structure search with the learned potential PET-MAD and D3 (28 atoms): 63 s on 16 vCPUs (AMD EPYC).", "r²SCAN+rVV10 potentials and edges of a bulk crystal in our DFT code, 2 runs (2 to 6 atoms): 4 to 5 s each on 16 vCPUs (AMD EPYC).", "HSE06 band edges of a bulk crystal in our DFT code, 2 runs (2 to 6 atoms): 6 to 13 s each on 16 vCPUs (AMD EPYC).", "r²SCAN+rVV10 relaxation of a slab in our DFT code, 3 runs (12 to 28 atoms): 38 to 161 s each on 16 vCPUs (Intel Xeon).", "r²SCAN+rVV10 single point of a slab in our DFT code, 3 runs (12 to 28 atoms): 12 to 61 s each on 16 vCPUs (AMD EPYC, Intel Xeon).", "HSE06 band edges of PbSe, at listed points and over the zone, in our DFT code (2 atoms): 9 s on 16 vCPUs (Intel Xeon).", "HSE06 band edges of PbSe over the zone, without and with spin–orbit coupling, each started from r²SCAN, in our DFT code (2 atoms): 41 s on 16 vCPUs (Intel Xeon).", "HSE06 band edges of HgI₂, at listed points and over the zone, in our DFT code (6 atoms): 14 s on 16 vCPUs (AMD EPYC)."]}